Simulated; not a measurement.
{"series": "Pairs of an interstitial N with a defect between the sites in wurtzite AlN, at the charge +1", "what_changes": "the partner", "about": "These values are gathered from the members' own records, and the series may have further members that aren't given here. A pair of members is compared in the methods that have both. The methods disagree on it if two put it in opposite orders, each by more than any stated margin, and it's otherwise too close to tell if one is within that margin. Signs are counted likewise. A percentage is null where the mean size is within the margin. Agreement between methods doesn't show that they're right.", "quantities": [{"quantity": "the relaxation volume with the Fermi level tied to the conduction band's edge, in Å³", "methods_and_checks": ["Plane-wave PAW DFT, from supercells' stresses, with each method on its own lattice. Against measurements, and as a share of their mean size, HSE06 missed the volumes of 12 dopants in Si, Ge, GaAs and diamond by 20% on average, the pressure shifts of 16 levels in Si, Ge, GaAs and InP by 19%, and the traceless dipoles of 6 defects in Si and diamond by 26%, with every clear sign right. Most of those levels' shifts are largely the band's own. No other host was checked, and so no oxide or nitride."], "members": [{"member": "an interstitial H", "HSE06": 19.9, "DD-r²SCAN": 19.8, "r²SCAN": 20.0}, {"member": "an interstitial N", "HSE06": 25.3, "DD-r²SCAN": 25.2, "r²SCAN": 25.5}], "agreement": {"margin": 0.7, "all methods": {"on_each_member's_sign": {"agree": 2, "disagree": 0}, "on_each_pair's_order": {"agree": 1, "disagree": 0}}, "DD-r²SCAN against HSE06": {"on_each_member's_sign": {"agree": 2, "disagree": 0}, "on_each_pair's_order": {"agree": 1, "disagree": 0}, "mean_difference": -0.1, "mean_absolute_difference_as_percent_of_the_mean_size": 0.4, "mean_absolute_difference_in_changes_between_members_as_percent_of_their_mean_size": 0.0}, "r²SCAN against HSE06": {"on_each_member's_sign": {"agree": 2, "disagree": 0}, "on_each_pair's_order": {"agree": 1, "disagree": 0}, "mean_difference": 0.15, "mean_absolute_difference_as_percent_of_the_mean_size": 0.7, "mean_absolute_difference_in_changes_between_members_as_percent_of_their_mean_size": 1.9}}}]}